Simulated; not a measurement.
{"series": "Adsorption of AcOH on H-ended Si, beyond DFT", "what_changes": "the face", "about": "These values are gathered from the members' own records, and the series may have further members that aren't given here. A pair of members is compared in the methods that have both. The methods disagree on it if two put it in opposite orders, each by more than any stated margin, and it's otherwise too close to tell if one is within that margin. Signs are counted likewise. A percentage is null where the mean size is within the margin. Agreement between methods doesn't show that they're right.", "quantities": [{"quantity": "adsorption energy, in eV", "methods_and_checks": ["Plane-wave PAW DFT, with one adsorbate in a periodic slab's cell. A learned potential proposed the poses, r²SCAN+rVV10 relaxed the best, and the other functionals took its lowest structure, which they relaxed again on metals and left as it was elsewhere, so another form may be lower in them. Each value is for the lowest structure found in which the adsorbate stays whole, counted from the clean slab and the free adsorbate, and is negative for binding. A member that reacted in every start, or in effect in its lowest structure, is missing. Reactions weren't searched for and no barrier was calculated, so a member with no remark on a lower product may be only metastable too. Members can also differ in their cell, as each one's coverage shows, and unlike surfaces in their slab's thickness and in how fully they're ended. The methods beyond DFT are single points on r²SCAN+rVV10's structures. The RPA takes the whole slab and PBEsol's orbitals, and rSE adds renormalised single excitations. A CCSD(T)-corrected value is RPA+rSE's on the slab, or failing that r²SCAN+rVV10's, plus CCSD(T)'s difference from it on a capped cluster."], "members": [{"member": "Si(100)-(2×1), with one H on each dimer atom", "note": "0.8 per nm²; no bond to the surface; the search also met a lower product of a reaction, at -0.67 eV in r²SCAN+rVV10; in r²SCAN+rVV10 its class is unchecked against measurements; in CCSD(T) its class is unchecked against measurements", "CCSD(T)-corrected": -0.35, "RPA+rSE": -0.38, "RPA": -0.28, "r²SCAN+rVV10": -0.36, "rev-vdW-DF2": -0.32, "RPBE-D3": -0.26, "HSE06-D3": -0.36, "ωB97M-V": -0.44}, {"member": "Si(111), with one H on each top Si atom", "note": "0.9 per nm²; no bond to the surface; the search also met a lower product of a reaction, at -1.03 eV in r²SCAN+rVV10; in r²SCAN+rVV10 its class is unchecked against measurements; in CCSD(T) its class is unchecked against measurements", "CCSD(T)-corrected": -0.21, "RPA+rSE": -0.23, "RPA": -0.16, "r²SCAN+rVV10": -0.23, "rev-vdW-DF2": -0.21, "RPBE-D3": -0.2, "HSE06-D3": -0.25, "ωB97M-V": -0.25}], "agreement": {"margin": 0.05, "all methods": {"on_each_member's_sign": {"agree": 2, "disagree": 0}, "on_each_pair's_order": {"agree": 1, "disagree": 0}}, "RPA+rSE against CCSD(T)-corrected": {"on_each_member's_sign": {"agree": 2, "disagree": 0}, "on_each_pair's_order": {"agree": 1, "disagree": 0}, "mean_difference": -0.025, "mean_absolute_difference_as_percent_of_the_mean_size": 8.9, "mean_absolute_difference_in_changes_between_members_as_percent_of_their_mean_size": 7.1}, "RPA against CCSD(T)-corrected": {"on_each_member's_sign": {"agree": 2, "disagree": 0}, "on_each_pair's_order": {"agree": 1, "disagree": 0}, "mean_difference": 0.06, "mean_absolute_difference_as_percent_of_the_mean_size": 21.4, "mean_absolute_difference_in_changes_between_members_as_percent_of_their_mean_size": 14.3}, "r²SCAN+rVV10 against CCSD(T)-corrected": {"on_each_member's_sign": {"agree": 2, "disagree": 0}, "on_each_pair's_order": {"agree": 1, "disagree": 0}, "mean_difference": -0.015, "mean_absolute_difference_as_percent_of_the_mean_size": 5.4, "mean_absolute_difference_in_changes_between_members_as_percent_of_their_mean_size": 7.1}, "rev-vdW-DF2 against CCSD(T)-corrected": {"on_each_member's_sign": {"agree": 2, "disagree": 0}, "on_each_pair's_order": {"agree": 1, "disagree": 0}, "mean_difference": 0.015, "mean_absolute_difference_as_percent_of_the_mean_size": 5.4, "mean_absolute_difference_in_changes_between_members_as_percent_of_their_mean_size": 21.4}, "RPBE-D3 against CCSD(T)-corrected": {"on_each_member's_sign": {"agree": 2, "disagree": 0}, "on_each_pair's_order": {"agree": 1, "disagree": 0}, "mean_difference": 0.05, "mean_absolute_difference_as_percent_of_the_mean_size": 17.9, "mean_absolute_difference_in_changes_between_members_as_percent_of_their_mean_size": 57.1}, "HSE06-D3 against CCSD(T)-corrected": {"on_each_member's_sign": {"agree": 2, "disagree": 0}, "on_each_pair's_order": {"agree": 1, "disagree": 0}, "mean_difference": -0.025, "mean_absolute_difference_as_percent_of_the_mean_size": 8.9, "mean_absolute_difference_in_changes_between_members_as_percent_of_their_mean_size": 21.4}, "ωB97M-V against CCSD(T)-corrected": {"on_each_member's_sign": {"agree": 2, "disagree": 0}, "on_each_pair's_order": {"agree": 1, "disagree": 0}, "mean_difference": -0.065, "mean_absolute_difference_as_percent_of_the_mean_size": 23.2, "mean_absolute_difference_in_changes_between_members_as_percent_of_their_mean_size": 35.7}}}]}